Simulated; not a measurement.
{"formula": "Sc2Pd2Ga", "space_group": "C2/c", "property": "plasma frequency and Fermi velocity", "method": {"name": "r²SCAN", "program": "The DFT code and BoltzTraP2 26.3.1", "known_error": "In our tests on 28 metals, its plasma frequencies missed the measured ones by 13% in the median and were mostly too high, most of all in the magnets Fe and FeSn, at 1.7 and 2.6 times the measured."}, "notes": ["BoltzTraP2 interpolated the bands from 2341 irreducible k-points. The sums over the Fermi surface are at 300 K, without spin–orbit coupling. The plasma frequency is Drude's, unscreened. All electrons are taken to have one mean free path λ, which isn't calculated. Correlations that make electrons heavier are left out."], "values": {"plasma_frequency_eV": 2.53, "rms_fermi_velocity_1e5_m_per_s": 2.7, "resistivity_times_mean_free_path_1e-16_ohm_m2": 22.9, "lowest_plasma_frequency_eV": 2.27, "highest_plasma_frequency_eV": 2.8, "resistivity_times_mean_free_path_along_best_axis_1e-16_ohm_m2": 20.6, "resistivity_times_mean_free_path_along_worst_axis_1e-16_ohm_m2": 25.5}, "structure": {"cell": {"a": 9.257, "b": 5.744, "c": 7.077, "beta": 108.71}, "sites": [["Sc", "8f", 0.1582, 0.1186, 0.1566], ["Pd", "8f", 0.1202, 0.3753, 0.4738], ["Ga", "4e", 0, 0.7204, 0.25]], "relaxed_in": "r²SCAN", "starting_structure": "a guess, made by putting other elements into a known structure and scaling its cell"}, "ground_state": {"method": "r²SCAN", "program": "dft", "energy_above_hull_meV_per_atom": 50, "magnetic_order": "none"}, "notes_on_the_results": {"notes": ["The plasma frequency is 2.80 eV at 2° from c, 2.48 along b and 2.27 at 2° from the normal to the bc plane, with a root mean square of 2.53. On their own k-mesh, these sums have 0.60 states per eV and atom at the Fermi level.", "The resistivity times λ is 20.6 × 10⁻¹⁶ Ω m² at 8° from c, 23.0 along b and 25.5 at 8° from the normal to the bc plane, with a harmonic mean of 22.9."]}, "run_times": {"this_property": ["r²SCAN single point with band energies, 8 runs (10 atoms, 245 k-points): from 12 s (bands at 111 k-points) to 34 s (bands at 1,170 k-points) on 16 vCPUs, summing to 2.7 min.", "BoltzTraP2, band interpolation and Boltzmann transport, 4 runs (10 atoms, 7 bands): from 3 s (111 irreducible k-points) to 27 s (2,341 irreducible k-points) on 4 vCPUs (AMD EPYC), summing to 38 s.", "Together these used 46 vCPU-minutes."]}}